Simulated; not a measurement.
{"formula": "Zn2PtO4", "space_group": "P4_322", "property": "lattice thermal conductivity", "of": {"temperature_K": 600}, "method": {"name": "the phonons' Boltzmann equation with three-phonon, four-phonon and isotope scattering, and wave-like tunnelling between branches, on forces from r²SCAN", "program": "The DFT code, phono3py 4.13 and FourPhonon 1.3, with our own scripts for the force constants", "known_error": "In our test of r²SCAN near 300 K on 44 crystals that are bonded in three dimensions, it lay typically 13% above single crystals' measured values and 50% above polycrystals', and one in ten was off by a factor of 2."}, "notes": ["The crystal is taken as perfectly ordered, and any mixing of its elements on one kind of site, as in a solid solution, would usually lower the conductivity, and greatly if their masses differ widely.", "The conductivity is a mean over directions, for the perfect lattice as it is at 0 K, whether or not that survives to this temperature.", "The force constants were fitted to the forces in 50 randomly displaced supercells, with Born charges found by perturbation theory with r²SCAN.", "The strongest bonds set the cubic forces' share, which says little of a loosely held atom.", "The carriers' medians are weighted by the heat that each mode carries, and that of the free path needn't be the product of the other two. These medians follow whichever modes still carry the heat, so more scattering can raise them.", "Branches are counted from the lowest at each wavevector.", "The phonons' mesh has 245 wavevectors, and a listed mode's share of the heat is that of all its equivalent wavevectors together. The modes nearest Γ also stand for the longer waves that the mesh misses, so their shares, and those of the lowest frequencies, depend on the mesh.", "Tunnelling between branches is in the conductivity, and is left out of the shares of the heat and of the medians.", "An element's sites are numbered in the order in which the structure lists them.", "Wavevectors q are in the reciprocal axes of the conventional cell.", "The values leave out spin–orbit coupling.", "The remaining notes are on the crystal's structure and ground state.", "The gap of an oxide of Zn, Cd, In or tetravalent Sn in r²SCAN is often half the real one."], "values": {"conductivity_W_per_m_K": 8.9, "conductivity_by_axis_W_per_m_K": {"a": 8.5, "b": 8.5, "c": 9.7}, "isotopically_pure_conductivity_W_per_m_K": 9.0, "conductivity_in_100_nm_grains_W_per_m_K": 4.4, "conductivity_by_axis_within_one_100_nm_grain_W_per_m_K": {"a": 4.2, "b": 4.2, "c": 4.8}, "frequency_below_which_heat_is_carried_in_100_nm_grains_cm-1": {"50%": 62, "90%": 106}, "percent_of_heat_by_the_lowest_three_branches_in_100_nm_grains": 75, "lattice_thermal_diffusivity_mm2_per_s": 2.6, "isochoric_heat_capacity_MJ_per_m3_K": 3.46, "heat_carriers": {"median_free_path_nm": 100, "median_speed_km_per_s": 2.8, "median_lifetime_ps": 31, "percent_of_heat_capacity_that_carries_half_the_heat": 0.34}, "frequency_below_which_heat_is_carried_cm-1": {"50%": 46, "90%": 90}, "percent_of_heat_by_frequency_cm-1": {"0 to 20": 4, "20 to 40": 33, "40 to 60": 29, "60 to 80": 19, "80 to 100": 9, "100 to 120": 2, "over 120": 4}, "percent_of_heat_by_branch": {"1": 27, "2": 37, "3": 22, "4": 5, "5": 4, "6": 0, "7 to 84": 5}, "modes_that_carry_the_most_heat": [{"branch": 2, "at": "q = (1/7, 0, 0)", "equivalent_wavevectors": 4, "frequency_cm-1": 23, "speed_km_per_s": 2.9, "lifetime_ps": 180, "percent_of_heat": 7.2}, {"branch": 3, "at": "q = (1/7, 0, 0)", "equivalent_wavevectors": 4, "frequency_cm-1": 43, "speed_km_per_s": 5.4, "lifetime_ps": 46, "percent_of_heat": 6.4}, {"branch": 3, "at": "q = (1/7, 0, 1/5)", "equivalent_wavevectors": 8, "frequency_cm-1": 62, "speed_km_per_s": 5.3, "lifetime_ps": 22, "percent_of_heat": 5.0}, {"branch": 2, "at": "q = (1/7, 0, 1/5)", "equivalent_wavevectors": 8, "frequency_cm-1": 30, "speed_km_per_s": 2.6, "lifetime_ps": 76, "percent_of_heat": 4.2}, {"branch": 1, "at": "q = (0, 0, 1/5)", "equivalent_wavevectors": 2, "frequency_cm-1": 22, "speed_km_per_s": 2.9, "lifetime_ps": 190, "percent_of_heat": 3.9}, {"branch": 1, "at": "q = (1/7, 0, 1/5)", "equivalent_wavevectors": 8, "frequency_cm-1": 27, "speed_km_per_s": 2.5, "lifetime_ps": 67, "percent_of_heat": 3.5}, {"branch": 1, "at": "q = (1/7, 0, 0)", "equivalent_wavevectors": 4, "frequency_cm-1": 20, "speed_km_per_s": 2.6, "lifetime_ps": 110, "percent_of_heat": 3.5}, {"branch": 2, "at": "q = (1/7, 1/7, 1/5)", "equivalent_wavevectors": 8, "frequency_cm-1": 38, "speed_km_per_s": 2.8, "lifetime_ps": 52, "percent_of_heat": 3.0}], "heat_capacity_weighted_anharmonic_linewidth_percent_of_frequency": 3.2, "cubic_forces_at_classical_thermal_displacements_percent_of_harmonic": 21, "four_phonon_percent_of_heat_carrying_phonons_scattering": 10, "tunnelling_percent_of_conductivity": 6}, "structure": {"cell": {"a": 6.051, "c": 8.512}, "sites": [["Zn", "4a", 0, 0.2298, 0], ["Zn", "4c", 0.2529, 0.2529, 0.625], ["Pt", "4b", 0.5, 0.2449, 0], ["O", "8d", 0.0148, 0.2609, 0.2442], ["O", "8d", 0.2554, 0.4775, 0.013]], "relaxed_in": "r²SCAN", "starting_structure": "a guess, made by putting other elements into another crystal's structure, and relaxing or resizing it with learned potentials"}, "ground_state": {"method": "r²SCAN", "program": "dft", "energy_above_hull_meV_per_atom": 0, "magnetic_order": "none"}, "notes_on_the_results": {"notes": ["The conductivity would be 11% higher without four-phonon scattering, and unchanged in the relaxation-time approximation.", "Our own correction for the longest sound waves, which phono3py's mesh samples poorly, gives 19% of the conductivity.", "The grains' walls are taken to scatter every phonon. The conductivity in grains includes 0.51 W/(m K) of tunnelling, which was calculated again with the walls' scattering added to the modes' widths. The values by axis within one grain include tunnelling.", "Tunnelling isn't calculated again for the mean values without four-phonon scattering and with one isotope of each element, but is held at 0.51 W/(m K).", "By the fitted force constants, the lowest optical mode at Γ is 96 cm⁻¹, moving the atoms mostly perpendicular to c, with 48% of its kinetic energy on Pt, 41% on Zn (31% on Zn2) and 11% on O; and the lowest mode of the waves that double the cell, at Z, is 56 cm⁻¹, moving the atoms mostly perpendicular to c, with 51% of its kinetic energy on Pt, 34% on Zn (19% on Zn2 and 15% on Zn1) and 15% on O. A mode can be low because its atoms are heavy, so these shares needn't show which atom is held most loosely.", "A separate calculation of its harmonic spectrum, by frozen waves, found no imaginary mode at its own wavevectors."]}, "run_times": {"this_property": ["Drawing of randomly displaced supercells: 3 s on 4 vCPUs (Intel Xeon).", "r²SCAN single point, 54 runs: from 5 s (84 atoms, 4 k-points) to 43 s (112 atoms, 4 k-points) on 16 vCPUs, summing to 14 min.", "r²SCAN DFPT permittivity and Born charges with their ground state (28 atoms, 64 k-points, further k-points of its own for the field's response): 24 s on 16 vCPUs (AMD EPYC).", "phono3py and FourPhonon, phonon Boltzmann transport with three-phonon scattering and randomly sampled four-phonon processes, after a fit of force constants to given forces (28 atoms, 245 three-phonon q-points): 4.6 min on 16 vCPUs (Intel Xeon).", "Together these used 5.1 vCPU-hours."]}}